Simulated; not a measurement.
{"formula": "CaV2O2F8", "space_group": "C2/m", "property": "effective masses", "method": {"name": "r²SCAN+rVV10 without spin–orbit coupling or phonons, as the bare bands' conductivity masses, averaged over each edge's carriers at 300 K", "program": "The DFT code and BoltzTraP2 26.3.1"}, "notes": ["The layers lie in the ab plane.", "A carrier's mass is the harmonic mean over directions.", "The distance to the next band is the least at one k-point, among the states within 0.1 eV of the edge.", "Values are capped at 50 mₑ. A heavier mass is only rough, and the interpolation's noise can make it far too light.", "Coordinates of k are in the reciprocal axes of the conventional cell.", "The remaining notes are on the crystal's structure and ground state.", "In our tests on thirteen oxides of pentavalent V, the gap in r²SCAN was from 13% narrower than the measured one to 30% wider, and more often wider."], "caution": "Some of these results are doubtful; see the notes after them.", "structure": {"cell": {"a": 7.203, "b": 7.286, "c": 7.346, "beta": 114.72}, "sites": [["Ca", "2a", 0, 0, 0], ["V", "4i", 0.3471, 0, 0.7496], ["O", "4i", 0.3286, 0, 0.5317], ["F", "4i", 0.0877, 0, 0.7233], ["F", "4i", 0.3722, 0, 0.0897], ["F", "8j", 0.1428, 0.2565, 0.1939]], "relaxed_in": "r²SCAN+rVV10", "starting_structure": "a guess, made by putting other elements into another crystal's structure, and relaxing or resizing it with learned potentials"}, "values": {"electron_mass_mₑ": 15, "electron_masses_by_direction_mₑ": {"along b": 10, "along a": 11, "normal to the ab plane": "over 50"}, "electron_mass_within_layers_mₑ": 10, "electron_density_of_states_mass_mₑ": 15, "effective_density_of_conduction_states_at_300_K_per_cm3": 1.4e+21, "conduction_bottom_at": "Γ", "distance_to_the_next_conduction_band_eV": 0.0, "hole_mass_mₑ": 4.3, "hole_masses_by_direction_mₑ": {"at 13° from a": 1.9, "at 13° from the normal to the ab plane": 6.7, "along b": "over 50"}, "hole_mass_within_layers_mₑ": 3.8, "hole_density_of_states_mass_mₑ": 11, "effective_density_of_valence_states_at_300_K_per_cm3": 8.9e+20, "valence_top_at": "zone-boundary point k = (0.5, 0.5, −0.5)", "distance_to_the_next_valence_band_eV": 0.0}, "ground_state": {"method": "r²SCAN+rVV10", "program": "dft", "energy_above_hull_meV_per_atom": 0, "magnetic_order": "none"}, "notes_on_the_results": {"notes": ["Electrons, whose edge lies at Γ: 10.0 mₑ along b, 10.6 along a and 430 normal to the ab plane, with a harmonic mean of 15.3. Within the layers the mass runs from 10.0 mₑ along b to 10.6 along a, with a harmonic mean of 10.3. Their density-of-states mass, with all bands and valleys, is 14.7 mₑ. At the edge's own wavevector, the next band lies 0.05 eV higher. Among the states within 0.1 eV of the edge, that vertical distance falls to zero.", "Holes, whose edge lies at the zone-boundary point k = (0.5, 0.5, −0.5): 1.86 mₑ at 13° from a, 6.66 at 13° from the normal to the ab plane and 73 along b, with a harmonic mean of 4.28. Within the layers the mass runs from 1.93 mₑ along a to 73 along b, with a harmonic mean of 3.76, or 3.71 with the heavier counted as 50. Their density-of-states mass, with all bands and valleys, is 10.8 mₑ. At the edge's own wavevector, the next band lies 0.24 eV lower. Among the states within 0.1 eV of the edge, that vertical distance falls to zero."], "on_the_method": {"known_error": "We have no test on bands as narrow as its electrons' and holes', whose masses depend strongly on the functional, and whose real carriers often hop as small polarons."}}, "run_times": {"this_property": ["r²SCAN+rVV10 single point with band energies, 5 runs (13 atoms, 75 k-points): from 9 s (bands at 265 k-points) to 10 s (bands at 320 k-points) on 16 vCPUs (AMD EPYC), summing to 49 s.", "BoltzTraP2, band interpolation and Boltzmann transport (13 atoms, 7 bands, 615 irreducible k-points): 10 s on 4 vCPUs (AMD EPYC).", "Together these used 14 vCPU-minutes."]}}